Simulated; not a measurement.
{"property": "segregation of a dopant, solute or vacancy to a planar fault", "host": "GaSb", "host_structure": "zinc-blende", "fault": "coherent twin boundary on (1 1 1)", "guest": "Ge on a site of Ga, at a charge of +1", "series": ["Guests on sites of Ga at the coherent twin boundary on (1 1 1) in zinc-blende GaSb"], "definition": "A segregation energy is that of the cell with the guest at a site, less that with it at the reference, 8.4 Å from the fault's middle. A negative one means that the fault binds the guest. The twin is a rotated one, which keeps the crystal's polarity. The cell has a uniform background of opposite charge, and no free carriers. The record is for this charge alone, which needn't be the stable one. The fault is polar: in r²SCAN an electron's potential energy steps by −0.009 eV across it, as the height rises towards the cation face. So a positive guest lies 0.009 eV higher anywhere above the fault, until free carriers screen the step. Its energies are shifted to count from the crystal on the other side, with the repeated cell's own field taken out. Every method takes r²SCAN's step, so they agree more than they otherwise would.", "method": "r²SCAN, with plane waves and PAW, in a fixed periodic cell of 240 sites, in which the faults lie 18 Å apart and the guest 15.0 Å from its images. The learned potential PET-MAD, which knows no charge, relaxed 20 starts, with the guest or its neighbours pushed off each site. r²SCAN relaxed every atom, from each ideal site, shaken and without symmetry. The plane waves faded out smoothly about a cutoff of 360 eV, with Gaussian smearing of 0.01 eV, and energies are taken to zero width. The k-mesh was 2×2×1, shifted off Γ. The DFT code's search for lower electronic states ran on each final structure, and included magnetic ones. HSE06 and PBEsol repeated the main sites as single points on r²SCAN's structures, at 300 and 300 eV. The structures were scaled by 0.997 for PBEsol, which brings the pure host to that functional's own volume. There is no spin–orbit coupling, and no vibration or temperature. Neighbours are listed out to 3.24 Å, or to 1.22 times the nearest one's distance if that is more.", "known_errors": "No segregation energy has been checked against a measurement. Wider or longer cells moved ten guests' energies by 0.003 eV (3%) on average, and at most by 0.019. A search with about three times the starts, and harder shakes, changed one of 32 cases drawn at random by over 0.01 eV: an interstitial H, by 0.08. None of those guests had a lone pair.", "segregation_energy_on_the_site_nearest_the_fault's_middle_eV": {"r2SCAN": -0.015, "HSE06": -0.01, "PBEsol": -0.019}, "agreement": "A method is within 0.01 of zero, so the sign is unsure. They span 0.009, or 61% of their mean size.", "sites": [{"height_ang": -1.34, "segregation_energy_eV": {"r2SCAN": -0.015, "HSE06": -0.01, "PBEsol": -0.019}, "r2SCAN": {"without_the_guest": {"stacking": "hexagonal", "neighbours_ang": "3 Sb at 2.657, 1 Sb at 2.672", "bader_charge_e": 0.38}, "neighbours_ang": "3 Sb at 2.679, 1 Sb at 2.695", "move_off_the_site_ang": 0.0, "bader_charge_e": 0.02, "gap_on_a_mesh_that_misses_the_band_edges_eV": 0.78}}, {"height_ang": 2.22, "segregation_energy_eV": {"r2SCAN": -0.001, "HSE06": 0.001, "PBEsol": -0.001}, "r2SCAN": {"without_the_guest": {"stacking": "cubic", "neighbours_ang": "4 Sb at 2.655", "bader_charge_e": 0.38}, "neighbours_ang": "4 Sb at 2.675", "move_off_the_site_ang": 0.01, "bader_charge_e": 0.02, "gap_on_a_mesh_that_misses_the_band_edges_eV": 0.76}}, {"height_ang": -4.88, "segregation_energy_eV": {"r2SCAN": 0.002}, "r2SCAN": {"without_the_guest": {"stacking": "cubic", "neighbours_ang": "4 Sb at 2.655", "bader_charge_e": 0.38}, "neighbours_ang": "2 Sb at 2.675, 2 Sb at 2.678", "move_off_the_site_ang": 0.01, "bader_charge_e": 0.02, "gap_on_a_mesh_that_misses_the_band_edges_eV": 0.81}}, {"height_ang": 5.76, "segregation_energy_eV": {"r2SCAN": 0.006}, "r2SCAN": {"without_the_guest": {"stacking": "cubic", "neighbours_ang": "4 Sb at 2.655", "bader_charge_e": 0.38}, "neighbours_ang": "4 Sb at 2.677", "move_off_the_site_ang": 0.01, "bader_charge_e": 0.02, "gap_on_a_mesh_that_misses_the_band_edges_eV": 0.81}}, {"height_ang": -8.42, "role": "the reference", "stands_at_eV": 0.0, "r2SCAN": {"without_the_guest": {"stacking": "cubic", "neighbours_ang": "4 Sb at 2.655", "bader_charge_e": 0.38}, "neighbours_ang": "4 Sb at 2.677", "move_off_the_site_ang": 0.01, "bader_charge_e": 0.02, "gap_on_a_mesh_that_misses_the_band_edges_eV": 0.81}}], "clean_fault_r2SCAN": {"energy_mJ_per_m2": 21.5, "expansion_along_the_normal_ang": 0.014, "volume_for_each_site_ang3": 28.85}, "perfect_crystal_r2SCAN": {"space_group": "F-43m (216)", "unstrained_cell_to_which_the_indices_refer": {"a_ang": 6.132, "b_ang": 6.132, "c_ang": 6.132, "alpha": 90.0, "beta": 90.0, "gamma": 90.0}, "bulk_modulus_at_fixed_shape_and_sites_GPa": 54, "unstrained_gap_eV": 0.42}, "structures_r2SCAN": {"about": "The atoms are those nearest the guest, in Å from it, with z along the fault's normal.", "cell_ang": [[13.009, -7.511, 0.0], [0.0, 15.021, 0.0], [0.0, 0.0, 35.433]], "at_a_height_of_-1.34_ang": ["Ge 0.000 0.000 0.000", "Sb 2.185 1.262 -0.896", "Sb -0.001 -2.524 -0.897", "Sb -2.186 1.262 -0.896", "Sb -0.001 0.000 2.695", "Ga 2.151 3.780 0.023", "Ga 4.348 -0.026 0.023", "Ga -2.197 -3.753 0.023", "Ga 2.197 -3.753 0.022", "Ga -4.349 -0.026 0.022", "Ga -2.152 3.780 0.023", "Ga -2.153 1.243 -3.572", "Ga 2.153 1.243 -3.573", "Ga 0.000 -2.487 -3.573", "Ga 2.193 1.267 3.559", "Ga -0.002 -2.535 3.559", "Ga -2.197 1.267 3.559"], "at_the_reference": ["Ge 0.000 0.000 0.000", "Sb -0.001 0.000 2.676", "Sb 2.185 1.261 -0.897", "Sb 0.000 -2.524 -0.896", "Sb -2.186 1.262 -0.896", "Ga 2.152 3.779 0.017", "Ga 4.349 -0.025 0.017", "Ga -2.197 -3.754 0.018", "Ga 2.197 -3.754 0.017", "Ga -4.349 -0.025 0.018", "Ga -2.153 3.780 0.017", "Ga 2.195 -1.268 3.537", "Ga -2.196 -1.268 3.537", "Ga 0.000 2.535 3.537", "Ga -2.153 1.243 -3.574", "Ga 2.153 1.243 -3.574", "Ga 0.000 -2.486 -3.574"]}, "run_times": ["r²SCAN relaxation of the perfect crystal, in the DFT code (2 atoms): 9 s on 8 vCPUs (AMD EPYC).", "r²SCAN relaxation of a fault, with single points of it and of the perfect crystal, in the DFT code, 2 runs (20 to 40 atoms): 244 to 371 s each on 16 vCPUs (AMD EPYC, Intel Xeon).", "a search of a guest's sites and forms on the learned potential PET-MAD (240 atoms): 70 s on 16 vCPUs (Intel Xeon).", "r²SCAN runs of the wide cell without a guest, in the DFT code, 2 runs (240 atoms): 53 to 748 s each on 16 vCPUs (AMD EPYC, Intel Xeon).", "r²SCAN relaxation and single point of a guest at one site, in the DFT code, 5 runs (240 atoms): 983 to 1,635 s each on 16 vCPUs (AMD EPYC, Intel Xeon).", "HSE06 single points on r²SCAN's structures, in the DFT code (240 atoms): 2,135 s on 60 vCPUs (AMD EPYC).", "PBEsol search for the perfect crystal's volume, in the DFT code (2 atoms): 5 s on 8 vCPUs (AMD EPYC).", "PBEsol single points on r²SCAN's structures, in the DFT code, 2 runs (240 atoms): 18 s each on one H100.", "PBEsol single points on r²SCAN's structures, in the DFT code (240 atoms): 459 s on 32 vCPUs (AMD EPYC)."]}